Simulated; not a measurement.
{"series": "O replaced by 2 Br, on bare wurtzite ZnO(10-10)", "what_changes": "the coverage", "about": "These values are gathered from the members' own records, and the series may have further members that aren't given here. A pair of members is compared in the methods that have both. The methods disagree on it if two put it in opposite orders, each by more than any stated margin, and it's otherwise too close to tell if one is within that margin. Signs are counted likewise. A percentage is null where the mean size is within the margin. Agreement between methods doesn't show that they're right.", "quantities": [{"quantity": "the mean energy of O(surface) + 2 HBr(g) → 2 Br(surface) + H₂O(g), in eV", "methods_and_checks": ["r²SCAN+rVV10, on the lowest structures that a search on learned potentials and DFT's relaxations found. A mean or a change counts from the starting surface. RPBE, rev-vdW-DF2 and HSE06 are single points on the r²SCAN+rVV10 structures and lattice, and of those only rev-vdW-DF2 has dispersion. The cell keeps the untreated lattice, so a modified layer can be strained. Energies have no zero-point, thermal or spin–orbit terms, and none is a barrier. These values haven't been checked against measurements."], "members": [{"member": "0.7 per nm², or 1/8 for each (1×1) cell of the unreconstructed face", "note": "The added atoms lie on the surface, and break none of its back bonds. New bonds among the surface's own atoms: 1 Zn–O.", "r²SCAN+rVV10": -2.79, "RPBE": -2.08, "rev-vdW-DF2": -2.5, "HSE06": -2.52}, {"member": "1.5 per nm², or 1/4 for each (1×1) cell of the unreconstructed face", "note": "Back bonds broken in the cell, besides those of the atoms that were exchanged: 2. Added atoms that lie beneath a neighbour: 0. Atoms other than H, N, O, S and halogens that lie over 1.2 Å from the starting places that they best match: 1 Zn (up to 5.5 Å; 1 lifted by over 1.5 Å, and at most 1.7). New bonds among the surface's own atoms: 2 Zn–O.", "r²SCAN+rVV10": -2.89, "RPBE": -2.28, "rev-vdW-DF2": -2.63, "HSE06": -2.68}, {"member": "3.0 per nm², or 1/2 for each (1×1) cell of the unreconstructed face", "note": "Back bonds broken in the cell, besides those of the atoms that were exchanged: 2. Added atoms that lie beneath a neighbour: 0. Atoms other than H, N, O, S and halogens that lie over 1.2 Å from the starting places that they best match: 2 Zn (up to 5.3 Å; 2 lifted by over 1.5 Å, and at most 1.8). New bonds among the surface's own atoms: 4 Zn–O.", "r²SCAN+rVV10": -2.85, "RPBE": -2.08, "rev-vdW-DF2": -2.56, "HSE06": -2.57}, {"member": "4.5 per nm², or 3/4 for each (1×1) cell of the unreconstructed face", "note": "Back bonds broken in the cell, besides those of the atoms that were exchanged: 1. Added atoms that lie beneath a neighbour: 1. Atoms other than H, N, O, S and halogens that lie over 1.2 Å from the starting places that they best match: 3 Zn (up to 4.9 Å; 3 lifted by over 1.5 Å, and at most 2.3). New bonds among the surface's own atoms: 3 Zn–O.", "r²SCAN+rVV10": -2.54, "RPBE": -1.79, "rev-vdW-DF2": -2.3, "HSE06": -2.28}, {"member": "6.0 per nm², or 1 for each (1×1) cell of the unreconstructed face", "note": "Back bonds broken in the cell, besides those of the atoms that were exchanged: 0. Added atoms that lie beneath a neighbour: 0. Atoms other than H, N, O, S and halogens that lie over 1.2 Å from the starting places that they best match: 4 Zn (up to 3.9 Å; 4 lifted by over 1.5 Å, and at most 2.4). New bonds among the surface's own atoms: 4 Zn–O.", "r²SCAN+rVV10": -2.28, "RPBE": -1.44, "rev-vdW-DF2": -2.04, "HSE06": -1.99}], "agreement": {"margin": 0.03, "all methods": {"on_each_member's_sign": {"agree": 5, "disagree": 0}, "on_each_pair's_order": {"agree": 9, "disagree": 0, "too_close_to_tell": 1}}, "RPBE against r²SCAN+rVV10": {"on_each_member's_sign": {"agree": 5, "disagree": 0}, "on_each_pair's_order": {"agree": 9, "disagree": 0, "too_close_to_tell": 1}, "mean_difference": 0.736, "mean_absolute_difference_as_percent_of_the_mean_size": 27.6, "mean_absolute_difference_in_changes_between_members_as_percent_of_their_mean_size": 34.0}, "rev-vdW-DF2 against r²SCAN+rVV10": {"on_each_member's_sign": {"agree": 5, "disagree": 0}, "on_each_pair's_order": {"agree": 10, "disagree": 0}, "mean_difference": 0.264, "mean_absolute_difference_as_percent_of_the_mean_size": 9.9, "mean_absolute_difference_in_changes_between_members_as_percent_of_their_mean_size": 9.8}, "HSE06 against r²SCAN+rVV10": {"on_each_member's_sign": {"agree": 5, "disagree": 0}, "on_each_pair's_order": {"agree": 10, "disagree": 0}, "mean_difference": 0.262, "mean_absolute_difference_as_percent_of_the_mean_size": 9.8, "mean_absolute_difference_in_changes_between_members_as_percent_of_their_mean_size": 11.8}}}, {"quantity": "the rise of the vacuum level over the slab's inside, in eV", "methods_and_checks": [{"for": ["0.7 per nm², or 1/8 for each (1×1) cell of the unreconstructed face"], "about": "r²SCAN+rVV10, on the lowest structures that a search on learned potentials and DFT's relaxations found. A mean or a change counts from the starting surface. RPBE, rev-vdW-DF2 and HSE06 are single points on the r²SCAN+rVV10 structures and lattice, and of those only rev-vdW-DF2 has dispersion. The cell keeps the untreated lattice, so a modified layer can be strained. Energies have no zero-point, thermal or spin–orbit terms, and none is a barrier. These values haven't been checked against measurements."}, {"for": ["1.5 per nm², or 1/4 for each (1×1) cell of the unreconstructed face", "3.0 per nm², or 1/2 for each (1×1) cell of the unreconstructed face", "4.5 per nm², or 3/4 for each (1×1) cell of the unreconstructed face", "6.0 per nm², or 1 for each (1×1) cell of the unreconstructed face"], "about": "r²SCAN+rVV10, on the lowest structures that a search on learned potentials and DFT's relaxations found. A mean or a change counts from the starting surface. RPBE, rev-vdW-DF2 and HSE06 are single points on the r²SCAN+rVV10 structures and lattice, and of those only rev-vdW-DF2 has dispersion. The cell keeps the untreated lattice, so a modified layer can be strained. Energies have no zero-point, thermal or spin–orbit terms, and none is a barrier. These values haven't been checked against measurements. A rebuilt layer's shift of levels depends on the structure that its search ended in, which all the methods share. In 76 such layers a second search moved it by a mean 22% (0.24 eV) in r²SCAN+rVV10, and by up to 2 eV, with a change of sign. It moved 78 plain overlayers' shifts by a mean 4%, and seven of those by 0.05 to 0.5 eV."}], "members": [{"member": "0.7 per nm², or 1/8 for each (1×1) cell of the unreconstructed face", "r²SCAN+rVV10": 0.26, "RPBE": 0.27, "rev-vdW-DF2": 0.22, "HSE06": 0.3}, {"member": "1.5 per nm², or 1/4 for each (1×1) cell of the unreconstructed face", "r²SCAN+rVV10": 0.05, "RPBE": 0.08, "rev-vdW-DF2": 0.0, "HSE06": 0.1}, {"member": "3.0 per nm², or 1/2 for each (1×1) cell of the unreconstructed face", "r²SCAN+rVV10": 0.39, "RPBE": 0.41, "rev-vdW-DF2": 0.29, "HSE06": 0.48}, {"member": "4.5 per nm², or 3/4 for each (1×1) cell of the unreconstructed face", "r²SCAN+rVV10": 0.65, "RPBE": 0.67, "rev-vdW-DF2": 0.53, "HSE06": 0.77}, {"member": "6.0 per nm², or 1 for each (1×1) cell of the unreconstructed face", "r²SCAN+rVV10": 1.29, "RPBE": 1.25, "rev-vdW-DF2": 1.09, "HSE06": 1.44}], "agreement": {"margin": 0.03, "all methods": {"on_each_member's_sign": {"agree": 4, "disagree": 0, "too_close_to_tell": 1}, "on_each_pair's_order": {"agree": 10, "disagree": 0}}, "RPBE against r²SCAN+rVV10": {"on_each_member's_sign": {"agree": 5, "disagree": 0}, "on_each_pair's_order": {"agree": 10, "disagree": 0}, "mean_difference": 0.008, "mean_absolute_difference_as_percent_of_the_mean_size": 4.5, "mean_absolute_difference_in_changes_between_members_as_percent_of_their_mean_size": 5.2}, "rev-vdW-DF2 against r²SCAN+rVV10": {"on_each_member's_sign": {"agree": 4, "disagree": 0, "too_close_to_tell": 1}, "on_each_pair's_order": {"agree": 10, "disagree": 0}, "mean_difference": -0.102, "mean_absolute_difference_as_percent_of_the_mean_size": 19.3, "mean_absolute_difference_in_changes_between_members_as_percent_of_their_mean_size": 13.6}, "HSE06 against r²SCAN+rVV10": {"on_each_member's_sign": {"agree": 5, "disagree": 0}, "on_each_pair's_order": {"agree": 10, "disagree": 0}, "mean_difference": 0.09, "mean_absolute_difference_as_percent_of_the_mean_size": 17.0, "mean_absolute_difference_in_changes_between_members_as_percent_of_their_mean_size": 10.1}}}, {"quantity": "the energy to take off ZnBr₂(g), in eV", "methods_and_checks": ["r²SCAN+rVV10. Each value is one local removal from the lowest structure that a search found, with ligands from within 5 Å. What stays behind was only relaxed, so a value is an upper bound, and can jump by several eV between members with the atom that was within reach and how well its hole heals. All the methods share those structures, so their agreement doesn't make such a jump a trend in etching. None has been checked against a measurement. RPBE, rev-vdW-DF2 and HSE06 are single points on the r²SCAN+rVV10 structures and lattice, and of those only rev-vdW-DF2 has dispersion. The cell keeps the untreated lattice, so a modified layer can be strained. Energies have no zero-point, thermal or spin–orbit terms, and none is a barrier."], "members": [{"member": "0.7 per nm², or 1/8 for each (1×1) cell of the unreconstructed face", "note": "Bonds cut: 3 Zn–O and 4 Zn–Br. It had 1 of its 2 ligands, and took 1 from other atoms.", "r²SCAN+rVV10": 3.85, "RPBE": 1.64, "rev-vdW-DF2": 3.08, "HSE06": 2.86}, {"member": "1.5 per nm², or 1/4 for each (1×1) cell of the unreconstructed face", "note": "Bonds cut: 2 Zn–O and 3 Zn–Br. It had 2 of its 2 ligands already.", "r²SCAN+rVV10": 3.09, "RPBE": 1.49, "rev-vdW-DF2": 2.55, "HSE06": 2.29}, {"member": "3.0 per nm², or 1/2 for each (1×1) cell of the unreconstructed face", "note": "Bonds cut: 2 Zn–O and 2 Zn–Br. It had 2 of its 2 ligands already.", "r²SCAN+rVV10": 2.72, "RPBE": 0.92, "rev-vdW-DF2": 2.18, "HSE06": 1.82}, {"member": "4.5 per nm², or 3/4 for each (1×1) cell of the unreconstructed face", "note": "Bonds cut: 2 Zn–Br and 1 Zn–O. It had 2 of its 2 ligands already.", "r²SCAN+rVV10": 2.41, "RPBE": 0.59, "rev-vdW-DF2": 1.91, "HSE06": 1.48}, {"member": "6.0 per nm², or 1 for each (1×1) cell of the unreconstructed face", "note": "Bonds cut: 5 Zn–Br and 1 Zn–O. It had 2 of its 2 ligands, but by the net change it left 1 of those behind, and took 1 from other atoms.", "r²SCAN+rVV10": 1.54, "RPBE": -0.61, "rev-vdW-DF2": 1.01, "HSE06": 0.52}], "agreement": {"margin": 0.03, "all methods": {"on_each_member's_sign": {"agree": 4, "disagree": 1}, "on_each_pair's_order": {"agree": 10, "disagree": 0}}, "RPBE against r²SCAN+rVV10": {"on_each_member's_sign": {"agree": 4, "disagree": 1}, "on_each_pair's_order": {"agree": 10, "disagree": 0}, "mean_difference": -1.92, "mean_absolute_difference_as_percent_of_the_mean_size": 70.4, "mean_absolute_difference_in_changes_between_members_as_percent_of_their_mean_size": 29.6}, "rev-vdW-DF2 against r²SCAN+rVV10": {"on_each_member's_sign": {"agree": 5, "disagree": 0}, "on_each_pair's_order": {"agree": 10, "disagree": 0}, "mean_difference": -0.576, "mean_absolute_difference_as_percent_of_the_mean_size": 21.2, "mean_absolute_difference_in_changes_between_members_as_percent_of_their_mean_size": 10.4}, "HSE06 against r²SCAN+rVV10": {"on_each_member's_sign": {"agree": 5, "disagree": 0}, "on_each_pair's_order": {"agree": 10, "disagree": 0}, "mean_difference": -0.928, "mean_absolute_difference_as_percent_of_the_mean_size": 34.1, "mean_absolute_difference_in_changes_between_members_as_percent_of_their_mean_size": 10.0}}}]}